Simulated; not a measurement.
{"film": "amorphous In–Ga–Zn oxide (In:Ga:Zn = 1:4:1)", "defect": "two H in an oxygen vacancy", "series": "Pairs of H in oxygen vacancies in amorphous In–Ga–Zn oxide (In:Ga:Zn = 1:4:1), from site to site", "method": "Plane-wave PAW DFT in our DFT code, at the one k-point (¼, ¼, ¼) and at the film's own fixed lattice. r²SCAN found the structures, with the middle of a smooth cutoff at 330 eV in the searches and then at 540 eV. HSE06, DD-PBE0 and HISS are single points at those structures, at 510 eV. DD-PBE0 has 1/ε∞ = 0.294 of exact exchange, by the film's calculated ε∞, and HISS is a double range-separated hybrid. An even number of electrons was relaxed without spin, and then tested for a lower magnetic state in r²SCAN, but in the hybrids only at saddles with a narrow gap. \"HSE06, relaxed\" is no single point, but has each structure converged again in HSE06. At each charge DFT relaxed starting structures about the site, and for a full shell that stayed there a learned potential proposed more. The lowest form at the site was taken, which needn't be the lowest in the cell. Where hops were searched, it then settled, step by step, into any lower minimum that it reaches with its electrons kept, either over less than 0.2 eV or, if that minimum is no hop away, by a way no higher than its lowest hop. Values are for the settled form unless they say otherwise. At charge 0 only forms with both H on metals were searched, and others may lie lower. At +2, which was searched less widely, the pair is H₂, or one H on metal with a hydroxyl near it. A hop moves an O or H by over 1.5 Å to another site, or changes what an H is bonded to. It keeps any trapped electrons at every minimum and saddle on its way, and in r²SCAN has a barrier back of at least 0.15 eV. Its barrier is r²SCAN's highest saddle over the start, with no zero-point energy or correction for images. Where it has several, those within 0.1 eV of that one were tested too, and some lower ones, as where its prefactor is large. Its rate adds the waiting time over any of them that lengthens the wait by a quarter or more in some method. An untested one may still be the slowest. A rate is along that one way, and counts no time in any minimum but the start. A hop's end may fall further. A single hop may be undone, so these aren't the activation energies of diffusion. Climbing-image nudged elastic bands (NEBs) ran towards the likeliest neighbouring minima. A saddle was sought at each hump, and any that converged was relaxed down both sides, until saddles, or NEBs with no hump, joined the two ends, or a few rounds had run. The lowest hops found are given, with each sort of end in turn. Rates are from harmonic transition-state theory with quantum modes and no thermal expansion, times Skodje and Truhlar's tunnelling factor for a parabolic barrier. A prefactor is one saddle's rate divided by exp(−barrier/kT), so it includes the zero-point energy, which the barrier leaves out. Every method's rate has r²SCAN's prefactor, in which any other mode within 15 cm⁻¹ of zero counts as 15. The modes are the whole cell's, at the lower cutoff. Structures and charges are r²SCAN's. In, Ga and Zn count as bonded to O within 2.65, 2.35 and 2.5 Å, and to H within 2.45, 2.2 and 2.25. A bond to O is broken or made if it passes that by 0.15 Å on both sides. Coordinates are in Å from the O, the vacant site, the H or the middle of two H.", "film's_making": "The film is modelled by 8 cubic, periodic and stoichiometric cells of 174 atoms, with no surface and no hydrogen of their own. A learned potential cooled each from a melt, at 10 K/ps from 1,900 to 700 K, at no pressure. r²SCAN relaxed the cells to zero pressure, though a cube keeps a shear stress of about 1 GPa, and aged them: it put a vacancy (neutral, and +2) or a proton at each O, or a hydride beside each metal atom, relaxed, undid that and relaxed again, and kept any form that was over 0.04 eV lower with no O–O or metal–metal bond. A wider search can still find lower ones. A sputtered or ALD film isn't made so, and its structure may differ.", "known_errors": "At 34 sites r²SCAN's search was repeated with twice the effort and another seed. Of their 50 lowest barriers, 37 stayed within 0.05 eV. The rest moved by a median of 24%, and three several-fold, mostly as the defect began in another form. At the full cutoff and with opposite finite differences, 12 hops' r²SCAN prefactors moved by 0.08 of a decade (root mean square; 20%), but the harmonic approximation itself wasn't tested. Converged again in cells eight times as large, in r²SCAN at the lower cutoff, 61 barriers moved by 0.10 eV (root mean square; 12% of their mean), and most where the defect rearranges the film widely. Nine more had saddles whose filled level lay over r²SCAN's conduction edge or within 0.3 eV of it, and at least four of those ionised. Even with their electrons kept at the defect, the nine fell by 25% on average (17% in HSE06 at those structures), and two by over 75%. At the same structures, 31 r²SCAN barriers differed in VASP by 0.05 eV (root mean square; 6%). Against the RPA at the same structures, 36 barriers of defects with H were on average 12% lower in r²SCAN, and 7 to 8% in HSE06 and DD-PBE0, while HISS's scattered by 12%. For 24 of bare vacancies, the root mean square difference was 5% in HSE06 and DD-PBE0, 10% in r²SCAN and 14% in HISS.", "lab_check": "We found no measured barrier or rate that is known to be this defect's, so these values are unchecked. Models of films' anneals and transistors' drift that were built on like calculations have missed their tests against measurements.", "cell": {"atoms": "In12 Ga48 Zn12 O102", "side_Å": 12.95, "film's_density_g/cm³": 5.53}, "site": "cell 3, site 134 (InGaZn), an O that was chosen at random, apart from its cell's others", "charges": [{"charge": "0", "start": {"vacant_O_site_in_the_perfect_film": {"its_metals_(and_how_many_O_each_has)": "Ga at 1.91 Å (5 O), Zn at 1.92 Å (4 O), In at 2.44 Å (6 O)", "Bader_charge_e": -1.29, "electron's_potential_energy_over_the_mean_at_O_eV": 0.58}, "hydrogen_is": "two H on metals", "hydrogen": [{"nearest_O_Å": 2.531, "its_metals": "In at 1.78 Å (5 O)", "other_H_Å": 2.302, "Bader_charge_e": -0.43}, {"nearest_O_Å": 2.507, "its_metals": "Zn at 1.73 Å (3 O), Ga at 1.77 Å (4 O)", "other_H_Å": 2.302, "Bader_charge_e": -0.45}]}, "search": "31 relaxations at neighbouring places, 23 NEBs and 20 saddles", "ionising": "It can give electrons to the conduction band, as it becomes H₂. In r²SCAN the lowest such way found has its top 1.26 eV over the start. That is only an upper bound, and has no rate, since the band lies well over its true edge at this k-point.", "hops": [{"hop": "from two H on metals to one H on metal and a hydroxyl", "saddles_on_the_way": 1, "H_moves_Å": [2.31, 0.12], "film's_change": {"furthest_move": "O by 0.69 Å", "move_over_0.5_Å": "1 O", "bonds_broken": "1 In–O"}, "saddle": {"its_unstable_mode_moves_most": "H", "hydrogen": [{"nearest_O_Å": 1.533, "its_metals": "In at 1.77 Å (4 O)", "other_H_Å": 3.631, "Bader_charge_e": -0.06}, {"nearest_O_Å": 2.56, "its_metals": "Ga at 1.77 Å (4 O), Zn at 1.81 Å (4 O)", "other_H_Å": 3.631, "Bader_charge_e": -0.47}], "atoms_within_3.5_Å_of_the_moving_H_xyz": "H 0.00 0.00 0.00; O -0.72 -1.11 0.77; In 1.24 1.01 -0.76; Zn -2.33 -0.06 0.21; Ga -0.40 -0.86 2.55; In -0.95 -2.42 -1.29; O 2.27 -0.86 -1.63; O -2.43 -0.99 -1.49; O -2.32 1.78 0.80; O 0.67 3.00 0.13; O 0.14 0.84 3.10; Ga -1.07 3.13 0.62; O 3.21 1.28 0.07", "imaginary_wavenumber_cm⁻¹": 459}, "end": {"hydrogen_is": "one H on metal and a hydroxyl", "hydrogen": [{"nearest_O_Å": 0.991, "next_O_Å": 3.1, "between_those_O_Å": 3.93, "nearest_O's_metals": "Ga at 1.85 Å (4 O), Zn at 2.07 Å (4 O)", "other_H_Å": 4.389, "Bader_charge_e": 0.5}, {"nearest_O_Å": 2.54, "its_metals": "Zn at 1.77 Å (4 O), Ga at 1.78 Å (4 O)", "other_H_Å": 4.389, "Bader_charge_e": -0.47}], "trapped_electrons": {"of_the_highest_filled_level": "In with 4 O has 31% (and gains 1.01 e)"}}, "end_over_the_start_eV": {"r²SCAN": 0.02, "HSE06": -0.06, "DD-PBE0": -0.04, "HISS": 0.0, "HSE06, relaxed": -0.06}, "barrier_eV": {"r²SCAN": 0.66, "HSE06": 0.69, "DD-PBE0": 0.71, "HISS": 0.73, "HSE06, relaxed": 0.69}, "barrier's_range_across_methods": {"eV": 0.07, "percent_of_their_mean": 11}, "zero-point_change_eV": -0.04, "rates": {"100 °C": {"prefactor_THz": 18.0, "log10_of_the_rate_per_second": {"r²SCAN": 4.4, "HSE06": 4.0, "DD-PBE0": 3.7, "HISS": 3.4, "HSE06, relaxed": 3.9}, "range_in_decades": 1.0, "H's_rate_over_D's": 1.7}, "250 °C": {"prefactor_THz": 14.0, "log10_of_the_rate_per_second": {"r²SCAN": 6.8, "HSE06": 6.5, "DD-PBE0": 6.3, "HISS": 6.1, "HSE06, relaxed": 6.5}, "range_in_decades": 0.7, "H's_rate_over_D's": 1.5}, "400 °C": {"prefactor_THz": 12.0, "log10_of_the_rate_per_second": {"r²SCAN": 8.2, "HSE06": 7.9, "DD-PBE0": 7.8, "HISS": 7.6, "HSE06, relaxed": 7.9}, "range_in_decades": 0.5, "H's_rate_over_D's": 1.4}}}, {"hop": "H moves among the metals", "saddles_on_the_way": 1, "at_the_highest": "a rearrangement on the way", "H_moves_Å": [3.72, 0.18], "film's_change": {"furthest_move": "Zn by 0.41 Å"}, "saddle": {"its_unstable_mode_moves_most": "H", "hydrogen": [{"nearest_O_Å": 2.308, "its_metals": "Zn at 1.73 Å (4 O), Zn at 1.88 Å (3 O), Ga at 2.01 Å (5 O)", "other_H_Å": 3.241, "Bader_charge_e": -0.45}, {"nearest_O_Å": 2.701, "its_metals": "Zn at 1.70 Å (3 O), Ga at 2.02 Å (4 O)", "other_H_Å": 3.241, "Bader_charge_e": -0.47}], "atoms_within_3.5_Å_of_the_moving_H_xyz": "H 0.00 0.00 0.00; Zn 1.41 -0.57 0.83; Zn 0.80 1.62 -0.54; Ga -1.55 0.36 -1.22; O -1.07 2.02 -0.32; O 1.37 -1.76 -0.78; O 0.18 0.45 -2.35; O 1.36 1.46 1.61; O 0.31 -1.79 1.90; O -1.25 0.67 2.40; O -1.86 -1.55 -1.52; Ga 1.31 -1.07 -2.53; O -3.06 0.30 0.03; Ga -1.29 -1.16 2.60; H 2.35 1.89 -1.19; Ga -2.56 1.51 1.33; Ga 0.10 1.78 3.00", "imaginary_wavenumber_cm⁻¹": 82}, "end": {"hydrogen_is": "two H on metals", "hydrogen": [{"nearest_O_Å": 2.456, "its_metals": "Ga at 1.63 Å (5 O), Zn at 1.93 Å (4 O)", "other_H_Å": 4.04, "Bader_charge_e": -0.45}, {"nearest_O_Å": 2.598, "its_metals": "Ga at 1.77 Å (4 O), Zn at 1.79 Å (4 O)", "other_H_Å": 4.04, "Bader_charge_e": -0.47}]}, "end_over_the_start_eV": {"r²SCAN": 0.86, "HSE06": 0.92, "DD-PBE0": 0.94, "HISS": 0.95, "HSE06, relaxed": 0.92}, "barrier_eV": {"r²SCAN": 1.08, "HSE06": 1.1, "DD-PBE0": 1.11, "HISS": 1.1, "HSE06, relaxed": 1.1}, "barrier's_range_across_methods": {"eV": 0.02, "percent_of_their_mean": 2}, "zero-point_change_eV": 0.0, "rates": {"100 °C": {"prefactor_THz": 2.4, "log10_of_the_rate_per_second": {"r²SCAN": -2.3, "HSE06": -2.5, "DD-PBE0": -2.6, "HISS": -2.5, "HSE06, relaxed": -2.5}, "range_in_decades": 0.3, "H's_rate_over_D's": 1.1}, "250 °C": {"prefactor_THz": 2.4, "log10_of_the_rate_per_second": {"r²SCAN": 1.9, "HSE06": 1.7, "DD-PBE0": 1.7, "HISS": 1.7, "HSE06, relaxed": 1.7}, "range_in_decades": 0.2, "H's_rate_over_D's": 1.1}, "400 °C": {"prefactor_THz": 2.3, "log10_of_the_rate_per_second": {"r²SCAN": 4.2, "HSE06": 4.1, "DD-PBE0": 4.1, "HISS": 4.1, "HSE06, relaxed": 4.1}, "range_in_decades": 0.2, "H's_rate_over_D's": 1.1}}}, {"hop": "from two H on metals to H₂", "saddles_on_the_way": 1, "H_moves_Å": [0.65, 2.01], "film's_change": {"furthest_move": "Zn by 0.36 Å"}, "saddle": {"its_unstable_mode_moves_most": "H", "hydrogen": [{"nearest_O_Å": 2.599, "its_metals": "In at 2.01 Å (5 O)", "other_H_Å": 0.901, "Bader_charge_e": -0.27}, {"nearest_O_Å": 2.553, "its_metals": "Zn at 2.14 Å (4 O), Ga at 2.17 Å (4 O)", "other_H_Å": 0.901, "Bader_charge_e": -0.03}], "atoms_within_3.5_Å_of_the_moving_H_xyz": "H 0.00 0.00 0.00; H 0.29 -0.75 0.41; Zn -1.81 1.13 0.02; Ga 0.81 1.40 -1.45; O 2.46 0.41 -0.55; In 2.05 -0.83 1.38; O 1.57 1.13 2.17; Zn -1.19 -1.71 2.04; O -2.58 -0.64 -1.27; Ga -0.19 1.51 2.53; O -0.57 -0.98 -2.74; Ga -1.48 -2.15 -1.43; O -1.40 0.14 2.67; O -1.44 -2.72 0.37; O -0.97 2.76 1.41; Ga -1.88 0.40 -2.81; O 0.70 -2.10 2.59; O -0.51 1.85 -2.89", "imaginary_wavenumber_cm⁻¹": 321}, "end": {"hydrogen_is": "H₂", "hydrogen": [{"nearest_O_Å": 2.196, "its_metals": "In at 2.34 Å (5 O)", "other_H_Å": 0.756, "Bader_charge_e": -0.05}, {"nearest_O_Å": 2.302, "its_metals": "In at 2.33 Å (5 O)", "other_H_Å": 0.756, "Bader_charge_e": 0.0}], "trapped_electrons": {"of_the_highest_filled_level": "Zn with 4 O has 20% (and gains 0.46 e), Ga with 4 O has 20% (and gains 0.68 e)", "closest_of_those_metals": "Zn–Ga at 2.82 Å, against 3.32 in the perfect film"}}, "end_over_the_start_eV": {"r²SCAN": 1.11, "HSE06": 1.14, "DD-PBE0": 1.2, "HISS": 1.3, "HSE06, relaxed": 1.15}, "barrier_eV": {"r²SCAN": 1.28, "HSE06": 1.36, "DD-PBE0": 1.43, "HISS": 1.56, "HSE06, relaxed": 1.36}, "barrier's_range_across_methods": {"eV": 0.28, "percent_of_their_mean": 20}, "zero-point_change_eV": -0.04, "rates": {"100 °C": {"prefactor_THz": 16.0, "log10_of_the_rate_per_second": {"r²SCAN": -4.0, "HSE06": -5.1, "DD-PBE0": -6.2, "HISS": -7.8, "HSE06, relaxed": -5.2}, "range_in_decades": 3.8, "H's_rate_over_D's": 1.2}, "250 °C": {"prefactor_THz": 14.0, "log10_of_the_rate_per_second": {"r²SCAN": 0.9, "HSE06": 0.1, "DD-PBE0": -0.7, "HISS": -1.9, "HSE06, relaxed": 0.0}, "range_in_decades": 2.7, "H's_rate_over_D's": 1.2}, "400 °C": {"prefactor_THz": 13.0, "log10_of_the_rate_per_second": {"r²SCAN": 3.6, "HSE06": 3.0, "DD-PBE0": 2.4, "HISS": 1.5, "HSE06, relaxed": 2.9}, "range_in_decades": 2.1, "H's_rate_over_D's": 1.2}}}]}], "note_on_the_runs": "A run of rough relaxations has up to four, with the time of all and the steps of the longest.", "run_times": ["rough r²SCAN relaxations of a search, in our DFT code, 8 runs (175 atoms): 335 to 3,167 s each on 4 vCPUs (AMD EPYC, Intel Xeon).", "rough r²SCAN bands, with their saddles and descents, in our DFT code, 22 runs (175 atoms): 372 to 5,523 s each on 4 vCPUs (AMD EPYC, Intel Xeon).", "rough r²SCAN bands, with their saddles and descents, in our DFT code (175 atoms): 263 s on 8 vCPUs (AMD EPYC).", "r²SCAN saddle search and single point, in our DFT code, 4 runs (175 atoms): 320 to 536 s each on 8 vCPUs (Intel Xeon).", "single points in HSE06, DD-PBE0, HISS, with the search for lower states, in our DFT code, 6 runs (175 atoms): 41 to 127 s each on one H100.", "HSE06 saddle search and single point, in our DFT code, 3 runs (175 atoms): 31 to 40 s each on one H100.", "r²SCAN relaxation and single point, in our DFT code, 3 runs (175 atoms): 167 to 636 s each on 8 vCPUs (AMD EPYC, Intel Xeon).", "HSE06 relaxation and single point, in our DFT code, 3 runs (175 atoms): 30 to 39 s each on one H100.", "the whole cell's rough r²SCAN force constants, by finite differences, in our DFT code, 4 runs (175 atoms): 208 to 223 s each on one H100."]}